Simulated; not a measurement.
{"formula": "Y2NiAu3", "space_group": "Pmm2", "property": "orbital make-up of the electronic states", "method": {"name": "r²SCAN, with Löwdin's projections of the states", "program": "our DFT code", "known_error": "In our tests on 61 crystals, our DFT code and VASP agreed within 0.05 eV on a centre and 1 point on a share nine times in ten, but another choice of orbitals often changes a share by 10 to 60% of itself, and typically moves a centre by 0.1 eV, or by 0.3 for an early metal's d and 0.7 for a metal's p."}, "notes": ["Our DFT code projects the states on free atoms' orbitals, made orthogonal by Löwdin's method, and our own script averages over energy, so counts and shares are approximate.", "A shell's centre is the mean energy of the middle 80% of its filled states, over all its element's atoms, and its marks are the means around their 10% and 90% points. Its count includes its share of the bonds, so a formally empty shell has one too.", "Energies are from the Fermi level, and states are counted down to −12 eV, or −17 for Y 4d. A shell may have gaps between its marks, so its centre is a mean and needn't be a level. Weight in a distant band can pull a mark far out, and the centre too.", "Densities of states are of both spins, and are converged to about 5%, except beside narrow peaks and in dips. Those at the Fermi level are averaged over about 0.1 eV, so beside a steep edge they take in its tail.", "The rest of the states lies in shells that aren't named, such as most elements' outer s, or in no orbital, as between the atoms. Most metals' empty p shells aren't projected on, so their neighbours' counts and shares take in part of that weight.", "The d shell of Y is wide enough to take in part of the neighbours' states, so its weight in the filled states and at the Fermi level can be too high.", "These states are calculated without spin–orbit coupling, which would split Au 5d."], "caution": "The crystal's structure or ground state is in some doubt; see the notes after the results.", "values": {"filled_shells": {"Y 4d": {"electrons_per_atom": 2.1, "centre_eV": -2.79, "lower_mark_eV": -5.9, "upper_mark_eV": -0.3}, "Ni 3d": {"electrons_per_atom": 8.9, "centre_eV": -1.3, "lower_mark_eV": -2.8, "upper_mark_eV": -0.7}, "Au 5d": {"electrons_per_atom": 9.6, "centre_eV": -4.94, "lower_mark_eV": -6.1, "upper_mark_eV": -3.5}}, "states_at_the_fermi_level_per_eV_per_atom": 0.64, "mean_states_per_eV_per_atom_in_ranges_from_the_fermi_level": {"−1.5 to 0 eV": 1.11, "−0.3 to 0 eV": 0.67, "0 to 0.3 eV": 0.59, "0 to 1.5 eV": 0.61}, "shares_at_the_fermi_level_percent": {"Y 4d": 45, "Ni 3d": 18, "Au 5d": 6, "the rest": 32}, "states_at_the_fermi_level_per_eV_per_atom_of_its_element": {"Y 4d": 0.85, "Ni 3d": 0.68, "Au 5d": 0.074}}, "structure": {"cell": {"a": 3.569, "b": 4.145, "c": 8.454}, "sites": [["Y", "1a", 0, 0, 0], ["Y", "1b", 0, 0.5, 0.4625], ["Ni", "1c", 0.5, 0, 0.327], ["Au", "1c", 0.5, 0, 0.6236], ["Au", "1d", 0.5, 0.5, 0.1598], ["Au", "1d", 0.5, 0.5, 0.8332]], "relaxed_in": "r²SCAN", "starting_structure": "a guess, made by putting other elements into a known structure and scaling its cell"}, "ground_state": {"method": "r²SCAN", "program": "our DFT code", "energy_above_hull_meV_per_atom": 114, "magnetic_order": "none"}, "notes_on_the_results": {"notes": ["Within 1.5 eV of the Fermi level the density of states, per eV and atom and averaged over about 0.1 eV, is highest (2.21) at −1.30 eV. It stays above half of that from −1.58 to −0.93 eV, which reaches beyond those 1.5 eV. Within 1.5 eV of the Fermi level it is lowest (0.52) at +0.85 eV.", "The remaining notes are on the crystal's structure and ground state.", "The crystal's relaxation moved far from the starting structure."]}, "run_times": {"this_property": ["Our DFT code, r²SCAN single point with density of states (6 atoms, 450 k-points, 2,304-point k-mesh for the density of states): 36 s on 16 vCPUs (AMD EPYC)."]}}